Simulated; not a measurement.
{"material": "Pca2₁ HfO₂(110) on Ima2 Ca₂Al₂O₅(010)", "family": "junctions of semiconductors and insulators", "design": {"substrate": "Ca2Al2O5", "film": "HfO2 Pca2_1", "fit": 1}, "method": "One abrupt interface between two stoichiometric slabs in vacuum, at 0 K, with the film strained to the substrate. Each crystal was relaxed beforehand in r²SCAN+rVV10 in VASP. The learned potential PET-MAD ranked its faces and endings, and with D3 chose the arrangement, and but for a ferromagnet set the film's thinning and inner displacements and each slab's far face, which DFT holds as they are. r²SCAN+rVV10 in our DFT code (PAW, 480 eV, dipole correction) relaxed up to 6 Å on each side of the interface, and the same atoms of each slab alone, for up to three pairs of endings. The values are those of the pair with the highest work of separation less what its two cuts cost in the potential. Band edges are those of the unstrained bulk crystals in HSE06, plus any spin–orbit shift from r²SCAN in VASP, lined up by the atoms' potentials in each slab's middle, and followed to the interface along any field there.", "check_against_measurements": {"summary": "The valence offsets were compared with published measurements on 103 pairs, whatever face was measured, and the conduction offsets on 40, many of them derived from measured gaps. They were 0.91 and 0.93 eV off (root mean square). Half of the valence offsets were within 0.38 eV, but 19 missed by over 1 eV, and the worst by 3.9 eV. Sorted afterwards, those with a face that is said to be made neutral by a partly filled plane, or with a warning of a field, did no better than predicting no change, and those with a gap of over 6 eV were about 1.2 eV off. The work and the dipole are unchecked. About a fifth of the library was added after this comparison: most of its magnets, ordered alloys and semimetals, every crystal of over 24 atoms, and those with Pr, Nd or a noble gas.", "properties": {"valence offset": {"bar": "missed, with a mean error in a change of 0.92 eV, against a bar of 0.35 and 1.76 for predicting no change", "least_change_taken_as_resolved": "0.95 eV"}, "conduction offset": {"bar": "missed, with a mean error in a change of 0.70 eV, against a bar of 0.35 and 1.42 for predicting no change", "least_change_taken_as_resolved": "0.95 eV"}}}, "known_limit": "An outer plane is only partly filled on Ca₂Al₂O₅(010) (which keeps O₂ of a plane of O₄). Such a face's bare levels may be far from a real surface's, and so may the line-up where the crystals hardly bond. The comparison with measurements didn't count these among its partly filled polar planes. Where a line on other endings gives only their values, their warnings weren't printed. Such an ending may have a field, charge in its bands, next to no gap or rearranged atoms, as about half of those in a test of junctions did. Our DFT code often warns that a k-mesh, which is shifted off Γ, lacks the crystal's symmetry. For 107 bulk crystals with that warning, the HSE06 gaps were within 0.1 eV of VASP's. Its effect on the slabs is untested.", "warnings": ["Nothing tests whether the two crystals would react, or whether this interface could be grown. Other faces, endings or oxygen contents can give very different values."], "caution": "Some of these results are doubtful; see the notes after them.", "substrate": {"formula": "Ca2Al2O5", "space_group": "Ima2", "lattice_lengths_A": [14.377, 5.391, 5.214], "face": "(010)", "cells_in_the_ending": 1, "outer_planes_before_relaxing": "O₂, O at 0.6 Å, Ca₂AlO₂ at 1.1 Å, Ca₂Al₂O₂ at 1.5 Å", "hse06_gap_eV": 5.29, "spin_orbit_coupling_included": false, "bare_ionisation_energy_eV": 7.15, "bare_electron_affinity_eV": 1.86}, "film": {"formula": "HfO2", "space_group": "Pca2_1", "lattice_lengths_A": [5.223, 5.015, 5.037], "face": "(110)", "cells_in_the_ending": 1, "outer_planes_before_relaxing": "HfO₃, Hf at 0.4 Å, O at 0.9 Å, O at 1.3 Å", "hse06_gap_eV": 6.04, "spin_orbit_coupling_included": true, "bare_ionisation_energy_eV": 7.26, "bare_electron_affinity_eV": 1.22}, "fit": "2 cells of HfO₂(110) on 1 of Ca₂Al₂O₅(010), with [001] along [001], in 75.0 Å² and 246 atoms; the film is strained by +3.5% and −0.7% in the plane and −0.7% along its normal", "values": {"valence_offset_eV": -0.58, "conduction_offset_eV": 0.17, "work_of_separation_J_per_m2": 2.29, "shortest_distance_across_A": 1.8, "interface_dipole_eV": -0.47, "alignment": "straddling (type I), with the lower conduction edge in Ca₂Al₂O₅ and the higher valence edge in Ca₂Al₂O₅"}, "standard_errors": {}, "definitions": {"valence_offset_eV": "The film's valence edge less the substrate's.", "conduction_offset_eV": "The film's conduction edge less the substrate's.", "work_of_separation_J_per_m2": "The energy to part the interface into two relaxed slabs, with the film still strained.", "shortest_distance_across_A": "The shortest distance between an atom of the substrate and one of the film.", "interface_dipole_eV": "How far joining raises the film's levels against the substrate's, from where a common vacuum level puts them."}, "search": ["the learned potential PET-MAD, with D3's dispersion, relaxed 32 placings of 2 pairs of endings, and has a work of separation of 2.36 J/m² for this one", "Ca₂Al₂O₅ ends, before relaxing and in one cell of its face, in O₂, O at 0.6 Å, Ca₂AlO₂ at 1.1 Å, Ca₂Al₂O₂ at 1.5 Å", "HfO₂ ends, before relaxing and in one cell of its face, in HfO₃, Hf at 0.4 Å, O at 0.9 Å, O at 1.3 Å"], "other_endings": ["in the same DFT with HfO₂ ending in O, Hf₂O at 0.6 Å, O₂ at 0.9 Å, HfO₃ at 2.4 Å, which ranks 0.10 J/m² behind: valence offset −1.05 eV, conduction offset −0.30 eV, dipole −0.81 eV and work of separation 2.30 J/m²"], "bonding": "shortest distance across 1.80 Å (O–Al, the film's atom first); contacts within 1.17 times their covalent radii and 0.7 Å of both atoms' shortest: O–Al 1.3 per nm² at 1.80 Å, Hf–O 4.0 per nm² at 2.00–2.08 Å, O–Ca 5.3 per nm² at 2.32–2.46 Å", "structure": {"cell_A": [[5.214, 0.0, 0.0], [0.0, 14.377, 0.0], [0.0, 0.0, 50.4]], "symbols": "O O O Al O O Ca Ca Al Al Ca Ca O O Al O O O O O O Al O O Ca Ca Al Al Ca Ca O O Al O O O O O O Al O O Ca Ca Al Al Ca Ca O O Al O O O O O O Al O O Ca Ca Al Al Ca Ca O O Al O O O O O O Al O O Ca Ca Al Al Ca Ca O O Al O O O O O O Al O O Ca Ca Al Al Ca Ca O O Al O O O O O O Al O O Ca Ca Al Al Ca Ca O O Al O O O O O O Hf Hf O O Hf Hf O O O O O O Hf Hf O O Hf Hf O O O O O O Hf Hf O O Hf Hf O O O O O O Hf Hf O O Hf Hf O O O O O O Hf Hf O O Hf Hf O O O O O O Hf Hf O O Hf Hf O O O O O O Hf Hf O O Hf Hf O O O O O O Hf Hf O O Hf Hf O O O O O O Hf Hf O O Hf Hf O O O O O O Hf Hf O O Hf Hf O O O", "substrate_atoms": 126, "positions_from_the_learned_potential_A": [[1.18, 7.24, 6.93], [1.18, 14.33, 6.93], [0.65, 10.78, 7.27], [2.28, 10.78, 7.7], [2.86, 2.01, 7.67], [2.86, 5.18, 7.67], [5.21, 1.57, 7.8], [5.21, 5.62, 7.79], [2.47, 0.21, 8.09], [2.47, 6.98, 8.09], [5.21, 12.74, 8.01], [5.21, 8.82, 8.01], [2.88, 12.31, 8.2], [2.88, 9.24, 8.2], [2.48, 3.6, 8.33], [0.7, 3.6, 8.68], [1.39, 6.95, 9.5], [1.39, 0.23, 9.5], [3.99, 0.14, 9.19], [3.99, 7.04, 9.2], [3.28, 3.6, 9.92], [5.03, 3.6, 10.25], [0.16, 9.21, 10.36], [0.16, 12.36, 10.36], [2.64, 8.73, 10.51], [2.64, 12.84, 10.51], [0.06, 7.2, 10.69], [0.06, 14.37, 10.69], [2.65, 5.6, 10.85], [2.65, 1.59, 10.85], [0.1, 5.14, 11.0], [0.1, 2.05, 11.0], [5.03, 10.78, 11.06], [3.26, 10.78, 11.4], [3.93, 14.23, 11.97], [3.93, 7.34, 11.97], [1.33, 7.34, 12.09], [1.33, 14.23, 12.09], [0.65, 10.78, 12.64], [2.4, 10.78, 12.98], [2.73, 2.03, 13.08], [2.73, 5.16, 13.08], [0.02, 1.54, 13.25], [0.02, 5.64, 13.25], [2.66, 14.38, 13.38], [2.66, 7.19, 13.38], [0.02, 12.83, 13.51], [0.02, 8.73, 13.51], [2.73, 12.35, 13.67], [2.73, 9.22, 13.67], [2.4, 3.59, 13.78], [0.65, 3.59, 14.11], [1.35, 7.04, 14.71], [1.35, 0.15, 14.71], [3.95, 0.15, 14.74], [3.95, 7.04, 14.74], [3.25, 3.59, 15.34], [5.01, 3.59, 15.67], [0.13, 9.22, 15.78], [0.13, 12.35, 15.78], [2.62, 8.73, 15.94], [2.62, 12.83, 15.94], [0.05, 7.19, 16.07], [0.05, 14.38, 16.07], [2.62, 5.64, 16.2], [2.62, 1.54, 16.2], [0.13, 5.16, 16.37], [0.13, 2.03, 16.37], [5.01, 10.78, 16.47], [3.25, 10.78, 16.81], [3.95, 14.23, 17.41], [3.95, 7.33, 17.41], [1.35, 7.33, 17.43], [1.35, 14.23, 17.43], [0.65, 10.78, 18.04], [2.4, 10.78, 18.37], [2.73, 2.03, 18.47], [2.73, 5.16, 18.47], [0.02, 1.54, 18.64], [0.02, 5.64, 18.64], [2.66, 14.38, 18.77], [2.66, 7.19, 18.77], [0.02, 12.83, 18.9], [0.02, 8.73, 18.9], [2.73, 12.35, 19.06], [2.73, 9.22, 19.06], [2.4, 3.59, 19.17], [0.65, 3.59, 19.5], [1.32, 7.08, 19.99], [1.32, 0.13, 20.06], [3.93, 0.15, 20.16], [3.92, 7.0, 20.27], [3.27, 3.61, 20.74], [5.03, 3.63, 21.09], [5.2, 9.19, 21.21], [0.09, 12.26, 21.13], [2.66, 8.74, 21.25], [2.6, 12.83, 21.26], [0.19, 7.06, 21.37], [0.02, 14.27, 21.46], [2.83, 5.46, 22.13], [2.65, 1.57, 21.66], [0.15, 5.21, 21.82], [0.16, 2.08, 21.82], [4.88, 10.76, 21.95], [3.08, 10.8, 22.14], [3.99, 14.07, 22.84], [3.87, 7.15, 23.73], [1.43, 7.34, 22.62], [1.34, 14.21, 22.65], [0.4, 10.81, 23.58], [2.2, 10.9, 23.68], [2.94, 1.54, 24.13], [3.46, 4.15, 23.89], [0.05, 1.71, 24.05], [5.12, 5.43, 24.58], [2.46, 14.18, 23.98], [2.27, 7.74, 24.07], [5.0, 12.74, 24.63], [4.7, 9.01, 25.23], [2.64, 12.42, 24.4], [2.59, 9.42, 24.42], [2.75, 3.04, 25.0], [1.05, 3.46, 25.26], [1.18, 7.28, 25.33], [1.14, 0.08, 25.29], [2.77, 3.13, 43.47], [0.4, 6.02, 43.43], [0.03, 3.22, 43.3], [3.98, 1.55, 43.01], [4.06, 4.87, 42.98], [3.07, 14.04, 42.98], [0.59, 1.16, 42.12], [1.38, 3.09, 41.75], [1.36, 13.71, 41.72], [2.67, 4.77, 41.39], [3.2, 1.94, 41.28], [0.04, 4.82, 41.27], [2.7, 14.07, 39.92], [0.65, 2.54, 39.88], [0.08, 14.17, 39.77], [3.98, 5.21, 39.61], [4.02, 1.45, 39.46], [3.25, 3.39, 39.04], [0.65, 4.88, 38.56], [1.39, 13.99, 38.08], [1.39, 3.09, 37.95], [2.69, 1.29, 37.81], [3.25, 5.74, 37.73], [0.08, 1.4, 37.69], [2.69, 3.43, 36.3], [0.65, 6.28, 36.26], [0.08, 3.55, 36.18], [4.0, 1.75, 36.04], [4.0, 5.22, 35.91], [3.25, 14.33, 35.43], [0.65, 1.43, 34.96], [1.39, 3.36, 34.49], [1.39, 14.02, 34.36], [2.69, 5.03, 34.22], [3.25, 2.3, 34.13], [0.08, 5.14, 34.1], [2.69, 14.36, 32.71], [0.65, 2.83, 32.67], [0.08, 0.1, 32.59], [4.0, 5.49, 32.45], [4.0, 1.77, 32.32], [3.24, 3.7, 31.85], [0.63, 5.18, 31.36], [1.4, 14.31, 30.91], [1.4, 3.38, 30.77], [2.69, 1.57, 30.63], [3.19, 6.01, 30.51], [0.07, 1.71, 30.47], [2.66, 3.65, 29.07], [0.61, 13.81, 29.08], [0.06, 3.86, 29.03], [4.03, 2.07, 28.76], [3.98, 5.49, 28.67], [3.29, 0.32, 28.15], [0.58, 1.74, 27.62], [1.33, 3.71, 27.32], [1.47, 14.24, 27.26], [2.59, 5.36, 27.18], [3.18, 2.76, 26.72], [0.06, 5.43, 26.95], [2.77, 10.32, 43.47], [0.4, 13.21, 43.43], [0.03, 10.41, 43.3], [3.98, 8.74, 43.01], [4.06, 12.06, 42.98], [3.07, 6.86, 42.98], [0.59, 8.35, 42.12], [1.38, 10.28, 41.75], [1.36, 6.52, 41.72], [2.67, 11.96, 41.39], [3.2, 9.12, 41.28], [0.04, 12.0, 41.27], [2.7, 6.88, 39.92], [0.65, 9.73, 39.88], [0.08, 6.98, 39.77], [3.98, 12.4, 39.61], [4.02, 8.63, 39.46], [3.25, 10.58, 39.04], [0.65, 12.07, 38.56], [1.39, 6.8, 38.08], [1.39, 10.28, 37.95], [2.69, 8.48, 37.81], [3.25, 12.93, 37.73], [0.08, 8.59, 37.69], [2.69, 10.62, 36.3], [0.65, 13.47, 36.26], [0.08, 10.74, 36.18], [4.0, 8.94, 36.04], [4.0, 12.41, 35.91], [3.25, 7.14, 35.43], [0.65, 8.62, 34.96], [1.39, 10.54, 34.49], [1.39, 6.83, 34.36], [2.69, 12.22, 34.22], [3.25, 9.48, 34.13], [0.08, 12.33, 34.1], [2.69, 7.17, 32.71], [0.65, 10.02, 32.67], [0.08, 7.29, 32.59], [4.0, 12.68, 32.45], [4.0, 8.96, 32.32], [3.26, 10.89, 31.88], [0.65, 12.38, 31.37], [1.4, 7.11, 30.92], [1.41, 10.56, 30.82], [2.71, 8.76, 30.63], [3.25, 13.23, 30.5], [0.12, 8.9, 30.5], [2.76, 10.9, 29.2], [0.52, 6.71, 29.12], [0.17, 11.01, 29.07], [4.07, 9.24, 28.78], [4.1, 12.7, 28.72], [3.25, 7.48, 28.2], [0.57, 9.01, 27.4], [1.61, 10.9, 27.5], [1.42, 7.02, 27.32], [2.74, 12.57, 27.22], [3.29, 9.87, 26.98], [0.25, 12.41, 26.87]], "relaxed_positions_A": [[1.18, 7.24, 6.93], [1.18, 14.33, 6.93], [0.65, 10.78, 7.27], [2.28, 10.78, 7.7], [2.86, 2.01, 7.67], [2.86, 5.18, 7.67], [5.21, 1.57, 7.8], [5.21, 5.62, 7.79], [2.47, 0.21, 8.09], [2.47, 6.98, 8.09], [5.21, 12.74, 8.01], [5.21, 8.82, 8.01], [2.88, 12.31, 8.2], [2.88, 9.24, 8.2], [2.48, 3.6, 8.33], [0.7, 3.6, 8.68], [1.39, 6.95, 9.5], [1.39, 0.23, 9.5], [3.99, 0.14, 9.19], [3.99, 7.04, 9.2], [3.28, 3.6, 9.92], [5.03, 3.6, 10.25], [0.16, 9.21, 10.36], [0.16, 12.36, 10.36], [2.64, 8.73, 10.51], [2.64, 12.84, 10.51], [0.06, 7.2, 10.69], [0.06, 14.37, 10.69], [2.65, 5.6, 10.85], [2.65, 1.59, 10.85], [0.1, 5.14, 11.0], [0.1, 2.05, 11.0], [5.03, 10.78, 11.06], [3.26, 10.78, 11.4], [3.93, 14.23, 11.97], [3.93, 7.34, 11.97], [1.33, 7.34, 12.09], [1.33, 14.23, 12.09], [0.65, 10.78, 12.64], [2.4, 10.78, 12.98], [2.73, 2.03, 13.08], [2.73, 5.16, 13.08], [0.02, 1.54, 13.25], [0.02, 5.64, 13.25], [2.66, 14.38, 13.38], [2.66, 7.19, 13.38], [0.02, 12.83, 13.51], [0.02, 8.73, 13.51], [2.73, 12.35, 13.67], [2.73, 9.22, 13.67], [2.4, 3.59, 13.78], [0.65, 3.59, 14.11], [1.35, 7.04, 14.71], [1.35, 0.15, 14.71], [3.95, 0.15, 14.74], [3.95, 7.04, 14.74], [3.25, 3.59, 15.34], [5.01, 3.59, 15.67], [0.13, 9.22, 15.78], [0.13, 12.35, 15.78], [2.62, 8.73, 15.94], [2.62, 12.83, 15.94], [0.05, 7.19, 16.07], [0.05, 14.38, 16.07], [2.62, 5.64, 16.2], [2.62, 1.54, 16.2], [0.13, 5.16, 16.37], [0.13, 2.03, 16.37], [5.01, 10.78, 16.47], [3.25, 10.78, 16.81], [3.95, 14.23, 17.41], [3.95, 7.33, 17.41], [1.35, 7.33, 17.43], [1.35, 14.23, 17.43], [0.65, 10.78, 18.04], [2.4, 10.78, 18.37], [2.73, 2.03, 18.47], [2.73, 5.16, 18.47], [0.02, 1.54, 18.64], [0.02, 5.64, 18.64], [2.66, 14.38, 18.77], [2.66, 7.19, 18.77], [0.02, 12.83, 18.9], [0.02, 8.73, 18.9], [2.73, 12.35, 19.06], [2.73, 9.22, 19.06], [2.4, 3.59, 19.17], [0.65, 3.59, 19.5], [1.32, 7.09, 19.99], [1.31, 0.13, 20.07], [3.93, 0.15, 20.17], [3.92, 7.0, 20.29], [3.27, 3.61, 20.74], [5.03, 3.64, 21.09], [5.2, 9.18, 21.22], [0.09, 12.26, 21.14], [2.66, 8.74, 21.24], [2.6, 12.82, 21.26], [0.2, 7.07, 21.37], [0.02, 14.26, 21.47], [2.83, 5.46, 22.12], [2.65, 1.56, 21.65], [0.15, 5.22, 21.83], [0.18, 2.1, 21.82], [4.88, 10.75, 21.95], [3.08, 10.8, 22.15], [3.99, 14.07, 22.85], [3.87, 7.16, 23.76], [1.44, 7.33, 22.62], [1.34, 14.21, 22.66], [0.4, 10.81, 23.59], [2.2, 10.91, 23.7], [2.94, 1.54, 24.14], [3.45, 4.16, 23.9], [0.06, 1.7, 24.04], [5.13, 5.42, 24.55], [2.47, 14.18, 23.98], [2.27, 7.75, 24.08], [5.01, 12.75, 24.63], [4.7, 9.01, 25.22], [2.64, 12.42, 24.41], [2.57, 9.42, 24.44], [2.76, 3.04, 25.02], [1.05, 3.44, 25.28], [1.18, 7.27, 25.34], [1.16, 0.09, 25.3], [2.76, 3.12, 43.48], [0.39, 6.02, 43.44], [0.02, 3.21, 43.3], [3.96, 1.55, 43.02], [4.05, 4.87, 42.98], [3.06, 14.04, 42.98], [0.58, 1.15, 42.13], [1.37, 3.08, 41.75], [1.35, 13.7, 41.73], [2.66, 4.76, 41.4], [3.18, 1.93, 41.28], [0.03, 4.81, 41.28], [2.68, 14.07, 39.92], [0.64, 2.54, 39.88], [0.07, 14.16, 39.78], [3.96, 5.21, 39.61], [4.01, 1.44, 39.46], [3.24, 3.39, 39.04], [0.64, 4.87, 38.56], [1.38, 13.99, 38.08], [1.38, 3.08, 37.96], [2.68, 1.28, 37.81], [3.24, 5.74, 37.73], [0.07, 1.39, 37.7], [2.68, 3.43, 36.3], [0.63, 6.27, 36.27], [0.07, 3.54, 36.19], [3.99, 1.74, 36.05], [3.98, 5.21, 35.92], [3.24, 14.33, 35.44], [0.64, 1.42, 34.97], [1.38, 3.35, 34.49], [1.38, 14.01, 34.36], [2.68, 5.02, 34.22], [3.24, 2.29, 34.14], [0.07, 5.13, 34.1], [2.68, 14.35, 32.71], [0.63, 2.82, 32.67], [0.07, 0.09, 32.59], [3.99, 5.48, 32.45], [3.98, 1.76, 32.32], [3.24, 3.69, 31.85], [0.63, 5.17, 31.37], [1.39, 14.31, 30.92], [1.38, 3.38, 30.77], [2.67, 1.56, 30.64], [3.19, 6.01, 30.52], [0.06, 1.7, 30.47], [2.65, 3.65, 29.08], [0.61, 13.8, 29.09], [0.04, 3.86, 29.05], [4.01, 2.07, 28.75], [3.96, 5.49, 28.68], [3.29, 0.31, 28.16], [0.58, 1.74, 27.65], [1.31, 3.71, 27.33], [1.47, 14.24, 27.27], [2.57, 5.35, 27.19], [3.18, 2.76, 26.74], [0.05, 5.43, 26.96], [2.76, 10.31, 43.48], [0.39, 13.2, 43.44], [0.02, 10.4, 43.3], [3.96, 8.74, 43.02], [4.05, 12.05, 42.98], [3.06, 6.85, 42.98], [0.58, 8.34, 42.13], [1.37, 10.27, 41.75], [1.35, 6.51, 41.73], [2.66, 11.95, 41.4], [3.18, 9.12, 41.28], [0.03, 12.0, 41.28], [2.68, 6.88, 39.92], [0.64, 9.72, 39.88], [0.07, 6.98, 39.78], [3.96, 12.39, 39.61], [4.01, 8.63, 39.46], [3.24, 10.58, 39.04], [0.64, 12.06, 38.56], [1.38, 6.8, 38.08], [1.38, 10.27, 37.96], [2.68, 8.47, 37.81], [3.24, 12.93, 37.73], [0.07, 8.58, 37.7], [2.68, 10.61, 36.3], [0.63, 13.46, 36.27], [0.07, 10.73, 36.19], [3.99, 8.93, 36.05], [3.98, 12.4, 35.92], [3.24, 7.14, 35.44], [0.64, 8.61, 34.97], [1.38, 10.54, 34.49], [1.38, 6.82, 34.36], [2.68, 12.21, 34.22], [3.24, 9.48, 34.14], [0.07, 12.32, 34.1], [2.68, 7.17, 32.71], [0.63, 10.01, 32.67], [0.07, 7.28, 32.59], [3.99, 12.67, 32.45], [3.98, 8.95, 32.32], [3.25, 10.88, 31.88], [0.65, 12.37, 31.39], [1.38, 7.1, 30.92], [1.39, 10.56, 30.83], [2.7, 8.75, 30.64], [3.25, 13.23, 30.51], [0.1, 8.9, 30.51], [2.76, 10.88, 29.21], [0.5, 6.71, 29.13], [0.17, 11.01, 29.08], [4.07, 9.23, 28.78], [4.09, 12.69, 28.72], [3.23, 7.48, 28.2], [0.57, 9.01, 27.42], [1.6, 10.9, 27.5], [1.41, 7.02, 27.32], [2.73, 12.56, 27.23], [3.29, 9.87, 26.99], [0.24, 12.43, 26.89]], "largest_force_eV_per_A": 0.038}, "notes_on_the_results": {"warnings": ["The interface has rearranged, moving an atom of O in Ca₂Al₂O₅ by 1.2 Å. The work includes that, and another search could end elsewhere."]}, "run_times": ["structure search with the learned potential PET-MAD and D3 (246 atoms): 837 s on 16 vCPUs (AMD EPYC).", "r²SCAN+rVV10 potentials and edges of a bulk crystal in our DFT code, 2 runs (12 to 18 atoms): 8 to 10 s each on 16 vCPUs (AMD EPYC, Intel Xeon).", "HSE06 band edges of a bulk crystal in our DFT code, 2 runs (12 to 18 atoms): 11 to 14 s each on 16 vCPUs (AMD EPYC).", "r²SCAN+rVV10 relaxation of a slab in our DFT code, 5 runs (120 to 246 atoms): 105 to 1,974 s each on 16 vCPUs (AMD EPYC, Intel Xeon).", "r²SCAN+rVV10 single point of a slab in our DFT code, 5 runs (120 to 246 atoms): 74 to 466 s each on 16 vCPUs (AMD EPYC)."]}